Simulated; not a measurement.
{"series": "Cr in place of Ta at the dislocations of Ta", "what_changes": "the dislocation", "about": "These values are gathered from the members' own records, and the series may have further members that aren't given here. A pair of members is compared in the methods that have both. The methods disagree on it if two put it in opposite orders, each by more than any stated margin, and it's otherwise too close to tell if one is within that margin. Signs are counted likewise. A percentage is null where the mean size is within the margin. Agreement between methods doesn't show that they're right.", "quantities": [{"quantity": "the binding energy at the best place found, in eV (positive for attraction)", "methods_and_checks": ["Plane-wave PAW DFT, on periodic arrays of dislocations 1 to 4 nm apart. PBEsol relaxed the structures, or RPBE those of Fe, Co and Ni, and the other methods are single points. This kind of calculation narrowly missed its check against measurements. r²SCAN gave 9 of 13 bindings within a factor of 1.5 (median error 18%), while H in Al, N in Fe, O in Ta and Ag in Al were 36 to 70% too weak. Differences between like cases had 13 of 16 signs right, but a median error of 53%, where 50% was allowed. That covers only the hosts Al, Fe, Ni, Cu, Ag, Ta and W."], "members": [{"member": "1/2⟨111⟩ 71° mixed dislocation", "PBEsol": 0.7, "r²SCAN": 0.67, "RPBE": 0.64}, {"member": "1/2⟨111⟩ edge dislocation", "PBEsol": 0.62, "r²SCAN": 0.59, "RPBE": 0.56}, {"member": "1/2⟨111⟩ screw dislocation", "PBEsol": 0.04, "r²SCAN": 0.03, "RPBE": 0.04}, {"member": "⟨100⟩ edge dislocation", "PBEsol": 1.28, "r²SCAN": 1.24, "RPBE": 1.17}], "agreement": {"margin": 0.03, "all methods": {"on_each_member's_sign": {"agree": 3, "disagree": 0, "too_close_to_tell": 1}, "on_each_pair's_order": {"agree": 6, "disagree": 0}}, "r²SCAN against PBEsol": {"on_each_member's_sign": {"agree": 3, "disagree": 0, "too_close_to_tell": 1}, "on_each_pair's_order": {"agree": 6, "disagree": 0}, "mean_difference": -0.0275, "mean_absolute_difference_as_percent_of_the_mean_size": 4.2, "mean_absolute_difference_in_changes_between_members_as_percent_of_their_mean_size": 2.4}, "RPBE against PBEsol": {"on_each_member's_sign": {"agree": 4, "disagree": 0}, "on_each_pair's_order": {"agree": 6, "disagree": 0}, "mean_difference": -0.0575, "mean_absolute_difference_as_percent_of_the_mean_size": 8.7, "mean_absolute_difference_in_changes_between_members_as_percent_of_their_mean_size": 8.7}}}]}